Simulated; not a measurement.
{"material": "Pm-3m BaMoO₃(100) on P2₁2₁2₁ KAs(001)", "family": "metals on semiconductors and insulators", "design": {"substrate": "KAs", "film": "BaMoO3", "fit": 1}, "method": "One abrupt interface between two stoichiometric slabs in vacuum, at 0 K, with the film strained to the substrate. Indices are on the axes of each space group's standard setting. Each crystal was relaxed beforehand in r²SCAN+rVV10 in VASP. The learned potential PET-MAD ranked its faces and endings, and with D3 chose the arrangement, and but for magnetic metals and some other magnets set the film's thinning and inner displacements and each slab's far face, which DFT holds as they are. r²SCAN+rVV10 in our DFT code (PAW, 480 eV, dipole correction) relaxed up to 6 Å on each side of the interface, and the same atoms of each slab alone, for up to three pairs of endings. The values are those of the pair with the highest work of separation less the cost of its two cuts, which is the potential's less what the bare slabs gain in DFT. Band edges are those of the unstrained bulk crystals in HSE06, plus any spin–orbit shift from r²SCAN in VASP, lined up by the atoms' potentials in each slab's middle, and followed to the interface along any field there.", "check_against_measurements": {"summary": "The barriers were compared with published measurements on 249 pairs, whatever face was measured and with a pair's two barriers related by its measured gap, and were 0.45 eV off for electrons and 0.53 for holes (root mean square), with the largest misses on wide gaps. Their differences between two substrates under one metal beat predicting none, though for electrons only narrowly without the gaps of over 5 eV, but those between two metals on one substrate didn't: they were 0.44 eV off against 0.38, though 70% of those measured at 0.2 eV or more had the right sign. The works were compared with those of 62 pairs, mostly from liquid drops on ceramics or glass and then raised by 28% (the median by which the solid metals' calculated surface energies exceed their liquids' measured surface tensions), and were 0.76 J/m² too high on average, most of all on nitrides, SiC and diamond, and their differences were worse than predicting none (1.04 against 0.54 J/m²). The dipole is unchecked. Where two metals' barriers were calculated to differ by 0.65 eV or more, the measured difference was typically a third of that, so a ranking of metals is the calculation's, and may not hold in real contacts. The 25 electron barriers that were calculated at 0.6 eV or less, with 1.5 eV or more for holes, were 0.5 eV too low on average. About a fifth of the library was added after this comparison: most of its magnets, ordered alloys and semimetals, every crystal of over 24 atoms, and those with Pr, Nd or a noble gas. Eleven electron barriers with those metals, seven of them Cr's, were then 0.77 eV off, or 0.43 without Cr on BN, which was 2.2 eV too low. Three more were stopped unfinished.", "properties": {"electron barrier": {"bar": "missed, with an error in a change of substrate of 0.63 eV, against a bar of 0.40 and 1.31 for predicting no change", "least_change_taken_as_resolved": "0.65 eV"}, "hole barrier": {"bar": "missed, with an error in a change of substrate of 0.80 eV, against a bar of 0.40 and 1.71 for predicting no change", "least_change_taken_as_resolved": "0.8 eV"}}, "failed": {"a barrier's change between two metals on one substrate": "an error of 0.44 eV, against a bar of 0.40 and 0.38 for predicting no change", "work of separation": "an error in a change of 1.04 J/m², against a bar of 0.45 and 0.54 for predicting no change"}}, "known_limit": "Against measurements of liquid metals on crystals with a gap, this method's works of separation did worse than predicting no change. They are those of ideal, clean faces, and can be many times the measured ones, above all on diamond, SiC and nitrides.", "warnings": ["Nothing tests how far the two crystals would react in time, or whether this interface could be grown. Other faces, endings or oxygen contents can give very different values."], "caution": "Some of these results are doubtful; see the notes after them.", "substrate": {"formula": "KAs", "space_group": "P2_12_12_1", "lattice_lengths_A": [6.401, 6.633, 11.551], "face": "(001)", "cells_in_the_ending": 1, "outer_planes_before_relaxing": "K, As at 1.2 Å, K at 1.5 Å, As at 2.1 Å", "on_the_relaxed_bare_face": "each element's outermost atom lies at a depth of 0.0 Å for K and 1.0 Å for As", "hse06_gap_eV": 1.35, "r2scan_rvv10_gap_without_spin_orbit_coupling_eV": 1.0, "spin_orbit_coupling_included": true, "bare_ionisation_energy_eV": 2.16, "bare_electron_affinity_eV": 0.81}, "film": {"formula": "BaMoO3", "space_group": "Pm-3m", "lattice_lengths_A": [4.03, 4.03, 4.03], "face": "(100)", "cells_in_the_ending": 1, "outer_planes_before_relaxing": "MoO₂, BaO at 2.0 Å", "on_the_relaxed_bare_face": "each element's outermost atom lies at a depth of 0.0 Å for O, 0.1 Å for Mo and 1.9 Å for Ba", "note": "The lattice lengths are the unstrained crystal's, and the bare levels the strained film's.", "bare_work_function_eV": 3.4}, "fit": "5 cells of BaMoO₃(100) on 2 of KAs(001), with [02-1] along [110], in 84.9 Å² and 139 atoms; the film is strained by +4.1% and +0.5% in the plane and −1.3% along its normal", "values": {"electron_barrier_eV": 0.15, "hole_barrier_eV": 1.19, "work_of_separation_J_per_m2": 1.27, "shortest_distance_across_A": 2.56, "interface_dipole_eV": 2.43}, "standard_errors": {"electron_barrier_eV": 0.2, "hole_barrier_eV": 0.2, "interface_dipole_eV": 0.2}, "definitions": {"electron_barrier_eV": "The substrate's conduction edge less the Fermi level.", "hole_barrier_eV": "The Fermi level less the substrate's valence edge.", "work_of_separation_J_per_m2": "The energy to part the interface into two relaxed slabs, with the film still strained.", "shortest_distance_across_A": "The shortest distance between an atom of the substrate and one of the film.", "interface_dipole_eV": "How far joining raises the film's levels against the substrate's, from where a common vacuum level puts them.", "standard_errors": "Rough allowances for tied endings, a field in a slab, charge in r²SCAN's bands or a semimetal's gap on the k-mesh. They aren't statistical, and leave out the method's own error."}, "search": ["the learned potential PET-MAD, with D3's dispersion, relaxed 32 placings of 2 pairs of endings, and has a work of separation of 1.28 J/m² for this one", "KAs ends, before relaxing and in one cell of its face, in K, As at 1.2 Å, K at 1.5 Å, As at 2.1 Å", "BaMoO₃ ends, before relaxing and in one cell of its face, in MoO₂, BaO at 2.0 Å"], "other_endings": ["in the same DFT with BaMoO₃ ending in BaO, MoO₂ at 2.0 Å, which ranks 0.91 J/m² behind: electron barrier 0.09 eV, hole barrier 1.25 eV, dipole −0.02 eV and work of separation 0.37 J/m², with a bare work function of 0.89 eV for BaMoO₃ and O–K nearest across (its joined cell's furthest atom, of K, moved 1.81 Å; less sure, for charge in r²SCAN's own bands and a rearranged joined cell)"], "bonding": "shortest distance across 2.56 Å (Mo–As, the film's atom first); contacts within 1.17 times their covalent radii and 0.7 Å of both atoms' shortest: Mo–As 5.9 per nm² at 2.56–2.97 Å, O–K 18.8 per nm² at 2.57–3.11 Å, Mo–K 1.2 per nm² at 3.22 Å", "structure": {"cell_A": [[6.401, 6.633, 0.0], [-6.401, 6.633, 0.0], [0.0, 0.0, 46.08]], "symbols": "K As K As As K As K K As K As As K As K K As K As As K As K K As K As As K As K K As K As As K As K K As K As As K As K K As K As As K As K K As K As As K As K Ba O Mo O O Ba O Mo O O Ba O Mo O O Ba O Mo O O Ba O Mo O O Ba O Mo O O Ba O Mo O O Ba O Mo O O Ba O Mo O O Ba O Mo O O Ba O Mo O O Ba O Mo O O Ba O Mo O O Ba O Mo O O Ba O Mo O O", "substrate_atoms": 64, "positions_from_the_learned_potential_A": [[-2.21, 9.1, 6.5], [1.05, 2.15, 7.58], [-0.42, 12.56, 7.98], [-3.74, 7.06, 8.43], [-0.57, 9.53, 9.3], [2.61, 4.04, 9.81], [-2.11, 7.8, 10.17], [-5.29, 7.62, 11.33], [-1.09, 10.97, 12.18], [2.11, 4.49, 13.34], [-2.58, 7.35, 13.7], [0.59, 6.21, 14.28], [-2.61, 10.37, 15.04], [0.62, 2.6, 15.62], [-1.09, 12.09, 15.97], [2.11, 5.62, 17.14], [-2.11, 8.94, 17.96], [1.09, 2.14, 19.12], [-0.62, 12.55, 19.47], [-3.79, 7.05, 20.06], [-0.59, 9.53, 20.81], [2.58, 4.04, 21.39], [-2.11, 7.81, 21.75], [-5.31, 7.65, 22.91], [-1.47, 10.4, 24.04], [2.14, 2.9, 26.92], [-2.85, 7.11, 25.01], [2.09, 4.92, 25.53], [-1.79, 9.18, 27.16], [0.0, 5.65, 27.84], [-1.0, 11.69, 27.33], [-0.94, 1.67, 27.84], [-2.21, 2.47, 6.5], [1.05, 8.78, 7.58], [-0.42, 5.92, 7.98], [2.66, 7.06, 8.43], [-0.57, 2.9, 9.3], [-3.79, 4.04, 9.81], [4.29, 7.8, 10.17], [1.11, 7.62, 11.33], [-1.09, 4.33, 12.18], [-4.29, 4.49, 13.34], [3.82, 7.35, 13.7], [-5.81, 6.21, 14.28], [-2.61, 3.74, 15.04], [0.62, 9.23, 15.62], [-1.09, 5.46, 15.97], [-4.29, 5.62, 17.14], [-2.11, 2.3, 17.96], [1.09, 8.78, 19.12], [-0.62, 5.91, 19.47], [2.61, 7.05, 20.06], [-0.59, 2.9, 20.81], [-3.82, 4.04, 21.39], [4.29, 7.81, 21.75], [1.09, 7.65, 22.91], [-0.89, 4.54, 23.8], [2.12, 10.81, 24.95], [4.33, 8.06, 24.83], [0.39, 12.45, 25.43], [-2.43, 4.21, 26.65], [1.36, 9.33, 27.73], [3.21, 6.38, 27.1], [-4.01, 6.67, 27.93], [0.0, 5.52, 39.45], [1.29, 2.87, 39.58], [1.28, 2.87, 37.61], [1.92, 4.86, 37.63], [-0.64, 3.53, 37.61], [0.0, 5.52, 35.58], [1.29, 2.87, 35.6], [1.27, 2.88, 33.62], [1.92, 4.87, 33.63], [-0.65, 3.54, 33.63], [-0.05, 5.56, 31.54], [1.24, 2.91, 31.66], [1.38, 2.96, 29.67], [1.94, 4.88, 29.7], [-0.61, 3.6, 29.56], [3.84, 4.2, 39.45], [-1.27, 8.17, 39.58], [-1.28, 8.18, 37.61], [-0.64, 10.17, 37.63], [-3.2, 8.84, 37.61], [3.84, 4.2, 35.58], [-1.28, 8.18, 35.6], [-1.28, 8.17, 33.61], [-0.63, 10.16, 33.63], [-3.2, 8.84, 33.62], [3.82, 4.21, 31.68], [-1.25, 8.11, 31.67], [-1.33, 8.31, 29.64], [-0.65, 10.15, 29.84], [-3.2, 8.88, 29.81], [-1.28, 1.54, 39.45], [0.01, 12.15, 39.58], [0.0, 12.16, 37.61], [0.64, 0.88, 37.63], [4.49, 6.19, 37.61], [-1.28, 1.54, 35.58], [0.0, 12.16, 35.6], [0.02, 12.16, 33.62], [0.65, 0.89, 33.64], [4.48, 6.19, 33.62], [-1.25, 1.58, 31.55], [0.07, 12.17, 31.71], [-0.08, 12.05, 29.72], [0.67, 0.92, 29.68], [4.49, 6.17, 29.85], [-3.84, 6.85, 39.45], [-2.56, 4.19, 39.58], [-2.56, 4.2, 37.61], [-1.92, 6.19, 37.63], [-4.48, 4.86, 37.61], [-3.84, 6.85, 35.58], [-2.56, 4.2, 35.6], [-2.55, 4.19, 33.6], [-1.92, 6.18, 33.62], [-4.46, 4.85, 33.64], [-3.85, 6.82, 31.56], [-2.55, 4.18, 31.59], [-2.58, 4.18, 29.56], [-2.0, 6.15, 29.59], [-4.52, 4.76, 29.59], [1.28, 9.5, 39.45], [2.57, 6.85, 39.58], [2.56, 6.85, 37.61], [3.21, 8.84, 37.63], [0.64, 7.51, 37.61], [1.28, 9.5, 35.58], [2.57, 6.85, 35.6], [2.56, 6.86, 33.62], [3.21, 8.84, 33.63], [0.64, 7.51, 33.65], [1.33, 9.45, 31.58], [2.52, 6.9, 31.66], [2.62, 6.76, 29.63], [3.26, 8.83, 29.59], [0.61, 7.54, 29.55]], "relaxed_positions_A": [[-2.21, 9.1, 6.5], [1.05, 2.15, 7.58], [-0.42, 12.56, 7.98], [-3.74, 7.06, 8.43], [-0.57, 9.53, 9.3], [2.61, 4.04, 9.81], [-2.11, 7.8, 10.17], [-5.29, 7.62, 11.33], [-1.09, 10.97, 12.18], [2.11, 4.49, 13.34], [-2.58, 7.35, 13.7], [0.59, 6.21, 14.28], [-2.61, 10.37, 15.04], [0.62, 2.6, 15.62], [-1.09, 12.09, 15.97], [2.11, 5.62, 17.14], [-2.11, 8.94, 17.96], [1.09, 2.14, 19.12], [-0.62, 12.55, 19.47], [-3.79, 7.05, 20.06], [-0.59, 9.53, 20.81], [2.58, 4.04, 21.39], [-2.11, 7.81, 21.75], [-5.31, 7.65, 22.91], [-1.42, 10.33, 24.1], [2.11, 2.89, 26.91], [-2.89, 7.1, 25.01], [2.13, 4.87, 25.52], [-1.76, 9.11, 27.16], [-0.0, 5.65, 27.82], [-0.96, 11.71, 27.3], [-0.96, 1.69, 27.83], [-2.21, 2.47, 6.5], [1.05, 8.78, 7.58], [-0.42, 5.92, 7.98], [2.66, 7.06, 8.43], [-0.57, 2.9, 9.3], [-3.79, 4.04, 9.81], [4.29, 7.8, 10.17], [1.11, 7.62, 11.33], [-1.09, 4.33, 12.18], [-4.29, 4.49, 13.34], [3.82, 7.35, 13.7], [-5.81, 6.21, 14.28], [-2.61, 3.74, 15.04], [0.62, 9.23, 15.62], [-1.09, 5.46, 15.97], [-4.29, 5.62, 17.14], [-2.11, 2.3, 17.96], [1.09, 8.78, 19.12], [-0.62, 5.91, 19.47], [2.61, 7.05, 20.06], [-0.59, 2.9, 20.81], [-3.82, 4.04, 21.39], [4.29, 7.81, 21.75], [1.09, 7.65, 22.91], [-0.86, 4.55, 23.85], [2.11, 10.77, 24.92], [4.32, 8.07, 24.83], [0.4, 12.46, 25.38], [-2.44, 4.25, 26.61], [1.38, 9.33, 27.73], [3.21, 6.37, 27.08], [-4.03, 6.66, 27.92], [-0.0, 5.52, 39.46], [1.28, 2.87, 39.59], [1.28, 2.87, 37.62], [1.92, 4.86, 37.64], [-0.64, 3.53, 37.62], [-0.01, 5.52, 35.59], [1.28, 2.87, 35.61], [1.27, 2.87, 33.64], [1.91, 4.87, 33.65], [-0.65, 3.54, 33.65], [-0.05, 5.57, 31.56], [1.23, 2.9, 31.68], [1.38, 2.96, 29.65], [1.94, 4.87, 29.7], [-0.62, 3.6, 29.58], [3.84, 4.2, 39.46], [-1.28, 8.17, 39.59], [-1.28, 8.18, 37.62], [-0.64, 10.17, 37.64], [-3.2, 8.84, 37.62], [3.83, 4.2, 35.59], [-1.28, 8.18, 35.61], [-1.28, 8.17, 33.64], [-0.64, 10.16, 33.65], [-3.21, 8.84, 33.64], [3.83, 4.2, 31.68], [-1.25, 8.11, 31.69], [-1.32, 8.3, 29.6], [-0.66, 10.16, 29.83], [-3.2, 8.88, 29.8], [-1.28, 1.54, 39.46], [-0.0, 12.16, 39.59], [-0.0, 12.16, 37.62], [0.64, 0.88, 37.64], [4.48, 6.19, 37.62], [-1.29, 1.54, 35.59], [-0.0, 12.16, 35.61], [0.01, 12.17, 33.65], [0.64, 0.89, 33.66], [4.48, 6.19, 33.64], [-1.26, 1.57, 31.57], [0.07, 12.17, 31.72], [-0.1, 12.06, 29.68], [0.66, 0.9, 29.67], [4.47, 6.15, 29.84], [-3.84, 6.85, 39.46], [-2.56, 4.19, 39.59], [-2.56, 4.2, 37.62], [-1.92, 6.19, 37.64], [-4.48, 4.86, 37.62], [-3.85, 6.85, 35.59], [-2.56, 4.2, 35.61], [-2.56, 4.19, 33.63], [-1.93, 6.18, 33.65], [-4.47, 4.86, 33.66], [-3.85, 6.83, 31.57], [-2.56, 4.19, 31.63], [-2.58, 4.18, 29.58], [-1.99, 6.15, 29.6], [-4.51, 4.76, 29.62], [1.28, 9.5, 39.46], [2.56, 6.85, 39.59], [2.56, 6.85, 37.62], [3.2, 8.84, 37.64], [0.64, 7.51, 37.62], [1.27, 9.5, 35.59], [2.56, 6.85, 35.61], [2.55, 6.86, 33.64], [3.2, 8.84, 33.65], [0.63, 7.51, 33.68], [1.32, 9.45, 31.58], [2.5, 6.9, 31.69], [2.6, 6.75, 29.63], [3.27, 8.83, 29.6], [0.62, 7.53, 29.56]], "largest_force_eV_per_A": 0.053}, "notes_on_the_results": {"warnings": ["The Fermi level has reached r²SCAN's own conduction band, whose carriers hold it back, so the barriers are less sure. The edges are read just behind the relaxed atoms.", "The joined cell has rearranged, moving an atom of As in KAs by 4.4 Å, and another search could end elsewhere.", "The crystals have begun to react or mix, and the values include that. These atoms have lost at least half of their shortest bonds to their own crystal, and are bonded to the other: 1 As of KAs (from As to Mo)."]}, "run_times": ["structure search with the learned potential PET-MAD and D3 (139 atoms): 339 s on 16 vCPUs (Intel Xeon).", "r²SCAN+rVV10 potentials and edges of a bulk crystal in our DFT code (16 atoms): 16 s on 16 vCPUs (Intel Xeon).", "HSE06 band edges of a bulk crystal in our DFT code (16 atoms): 13 s on 16 vCPUs (AMD EPYC).", "r²SCAN+rVV10 relaxation of a slab in our DFT code (139 atoms): 2,776 s on 16 vCPUs (Intel Xeon).", "r²SCAN+rVV10 single point of a slab in our DFT code (139 atoms): 8,034 s on 16 vCPUs (AMD EPYC).", "r²SCAN+rVV10 relaxation of a slab in our DFT code, 4 runs (64 to 139 atoms): 42 to 663 s each on 16 vCPUs (Intel Xeon).", "r²SCAN+rVV10 single point of a slab in our DFT code, 4 runs (64 to 139 atoms): 46 to 506 s each on 16 vCPUs (Intel Xeon)."]}